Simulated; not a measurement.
{"film": "amorphous Ga₂O₃", "defect": "an added H₂ molecule", "series": "H₂ molecules in amorphous Ga₂O₃, from site to site", "method": "Plane-wave PAW DFT in our DFT code, at the one k-point (¼, ¼, ¼) and at the film's own fixed lattice. r²SCAN found the structures, with the middle of a smooth cutoff at 330 eV in the searches and then at 540 eV. HSE06, DD-PBE0 and HISS are single points at those structures, at 510 eV. DD-PBE0 has 1/ε∞ = 0.307 of exact exchange, by the film's calculated ε∞, and HISS is a double range-separated hybrid. An even number of electrons was relaxed without spin, and then tested for a lower magnetic state in r²SCAN, but in the hybrids only at saddles with a narrow gap. \"HSE06, relaxed\" is no single point, but has each structure converged again in HSE06. At each charge DFT relaxed starting structures about the site, and for a full shell that stayed there a learned potential proposed more. The lowest form at the site was taken, which needn't be the lowest in the cell. Where hops were searched, it then settled, step by step, into any lower minimum that it reaches with its electrons kept, either over less than 0.2 eV or, if that minimum is no hop away, by a way no higher than its lowest hop. Values are for the settled form unless they say otherwise. Only intact H₂ was searched, and a split pair may lie lower. Its turning is treated as a harmonic vibration, which is crude in a wide void. A hop moves an O or H by over 1.5 Å to another site, or changes what an H is bonded to. It keeps any trapped electrons at every minimum and saddle on its way, and in r²SCAN has a barrier back of at least 0.15 eV. Its barrier is r²SCAN's highest saddle over the start, with no zero-point energy or correction for images. Where it has several, those within 0.1 eV of that one were tested too, and some lower ones, as where its prefactor is large. Its rate adds the waiting time over any of them that lengthens the wait by a quarter or more in some method. An untested one may still be the slowest. A rate is along that one way, and counts no time in any minimum but the start. A hop's end may fall further. A single hop may be undone, so these aren't the activation energies of diffusion. Climbing-image nudged elastic bands (NEBs) ran towards the likeliest neighbouring minima. A saddle was sought at each hump, and any that converged was relaxed down both sides, until saddles, or NEBs with no hump, joined the two ends, or a few rounds had run. The lowest hops found are given, with each sort of end in turn. Rates are from harmonic transition-state theory with quantum modes and no thermal expansion, times Skodje and Truhlar's tunnelling factor for a parabolic barrier. A prefactor is one saddle's rate divided by exp(−barrier/kT), so it includes the zero-point energy, which the barrier leaves out. Every method's rate has r²SCAN's prefactor, in which any other mode within 15 cm⁻¹ of zero counts as 15. The modes are the whole cell's, at the lower cutoff. Structures and charges are r²SCAN's. In, Ga and Zn count as bonded to O within 2.65, 2.35 and 2.5 Å, and to H within 2.45, 2.2 and 2.25. A bond to O is broken or made if it passes that by 0.15 Å on both sides. Coordinates are in Å from the O, the vacant site, the H or the middle of two H.", "film's_making": "The film is modelled by 8 cubic, periodic and stoichiometric cells of 180 atoms, with no surface and no hydrogen of their own. A learned potential cooled each from a melt, at 10 K/ps from 1,900 to 700 K, at no pressure. r²SCAN relaxed the cells to zero pressure, though a cube keeps a shear stress of about 1 GPa, and aged them: it put a vacancy (neutral, and +2) or a proton at each O, or a hydride beside each metal atom, relaxed, undid that and relaxed again, and kept any form that was over 0.04 eV lower with no O–O or metal–metal bond. A wider search can still find lower ones. A sputtered or ALD film isn't made so, and its structure may differ.", "known_errors": "At 34 sites r²SCAN's search was repeated with twice the effort and another seed. Of their 50 lowest barriers, 37 stayed within 0.05 eV. The rest moved by a median of 24%, and three several-fold, mostly as the defect began in another form. At the full cutoff and with opposite finite differences, 12 hops' r²SCAN prefactors moved by 0.08 of a decade (root mean square; 20%), but the harmonic approximation itself wasn't tested. Converged again in cells eight times as large, in r²SCAN at the lower cutoff, 61 barriers moved by 0.10 eV (root mean square; 12% of their mean), and most where the defect rearranges the film widely. Nine more had saddles whose filled level lay over r²SCAN's conduction edge or within 0.3 eV of it, and at least four of those ionised. Even with their electrons kept at the defect, the nine fell by 25% on average (17% in HSE06 at those structures), and two by over 75%. At the same structures, 31 r²SCAN barriers differed in VASP by 0.05 eV (root mean square; 6%). Against the RPA at the same structures, 36 barriers of defects with H were on average 12% lower in r²SCAN, and 7 to 8% in HSE06 and DD-PBE0, while HISS's scattered by 12%. For 24 of bare vacancies, the root mean square difference was 5% in HSE06 and DD-PBE0, 10% in r²SCAN and 14% in HISS.", "lab_check": "We found no measured barrier or rate that is known to be this defect's, so these values are unchecked. Models of films' anneals and transistors' drift that were built on like calculations have missed their tests against measurements.", "cell": {"atoms": "Ga72 O108", "side_Å": 12.96, "film's_density_g/cm³": 5.26}, "site": "cell 8, site 104, an O that was chosen beside its cell's widest void", "charges": [{"charge": "0", "start": {"hydrogen_is": "H₂", "hydrogen": [{"nearest_O_Å": 2.294, "other_H_Å": 0.748, "Bader_charge_e": 0.06}, {"nearest_O_Å": 2.355, "other_H_Å": 0.748, "Bader_charge_e": -0.06}]}, "search": "33 relaxations at neighbouring places, 35 NEBs and 28 saddles", "hops": [{"hop": "from H₂ to one H on metal and a hydroxyl", "saddles_on_the_way": 1, "H_moves_Å": [1.33, 1.47], "film's_change": {"furthest_move": "Ga by 0.57 Å", "move_over_0.5_Å": "1 Ga and 1 O", "bonds_broken": "1 Ga–O"}, "saddle": {"its_unstable_mode_moves_most": "H", "hydrogen": [{"nearest_O_Å": 1.373, "next_O_Å": 2.75, "between_those_O_Å": 3.14, "nearest_O's_metals": "Ga at 1.81 Å (4 O), Ga at 1.84 Å (4 O)", "other_H_Å": 0.882, "Bader_charge_e": 0.35}, {"nearest_O_Å": 2.239, "its_metals": "Ga at 1.80 Å (4 O)", "other_H_Å": 0.882, "Bader_charge_e": -0.36}], "atoms_within_3.5_Å_of_the_moving_H_xyz": "H 0.00 0.00 0.00; H 0.30 0.83 0.05; O -0.75 -1.15 0.01; Ga -2.21 -0.15 0.50; Ga 0.78 1.56 -1.52; Ga -0.09 -2.09 -1.40; O -1.86 1.40 1.45; O 2.44 0.89 -0.95; O -0.13 0.49 -2.72; O -2.49 0.54 -1.26; O 1.74 -1.99 -1.16; Ga -0.54 1.02 2.91; O -1.30 -0.71 2.88; O 0.19 3.19 -0.77; Ga -1.96 -0.34 -2.75", "imaginary_wavenumber_cm⁻¹": 467}, "end": {"hydrogen_is": "one H on metal and a hydroxyl", "hydrogen": [{"nearest_O_Å": 0.976, "next_O_Å": 2.33, "between_those_O_Å": 3.25, "nearest_O's_metals": "Ga at 1.89 Å (4 O), Ga at 1.91 Å (4 O)", "other_H_Å": 2.453, "Bader_charge_e": 0.63}, {"nearest_O_Å": 2.438, "its_metals": "Ga at 1.57 Å (4 O)", "other_H_Å": 2.453, "Bader_charge_e": -0.44}]}, "end_over_the_start_eV": {"r²SCAN": 0.03, "HSE06": -0.05, "DD-PBE0": -0.08, "HISS": -0.1, "HSE06, relaxed": -0.05}, "barrier_eV": {"r²SCAN": 0.46, "HSE06": 0.44, "DD-PBE0": 0.43, "HISS": 0.43, "HSE06, relaxed": 0.44}, "barrier's_range_across_methods": {"eV": 0.04, "percent_of_their_mean": 9}, "zero-point_change_eV": 0.03, "rates": {"100 °C": {"prefactor_THz": 0.84, "log10_of_the_rate_per_second": {"r²SCAN": 5.7, "HSE06": 6.0, "DD-PBE0": 6.1, "HISS": 6.2, "HSE06, relaxed": 6.0}, "range_in_decades": 0.5, "H's_rate_over_D's": 1.5}, "250 °C": {"prefactor_THz": 0.77, "log10_of_the_rate_per_second": {"r²SCAN": 7.4, "HSE06": 7.7, "DD-PBE0": 7.8, "HISS": 7.8, "HSE06, relaxed": 7.7}, "range_in_decades": 0.4, "H's_rate_over_D's": 1.6}, "400 °C": {"prefactor_THz": 0.67, "log10_of_the_rate_per_second": {"r²SCAN": 8.4, "HSE06": 8.6, "DD-PBE0": 8.6, "HISS": 8.6, "HSE06, relaxed": 8.6}, "range_in_decades": 0.3, "H's_rate_over_D's": 1.6}}}, {"hop": "from H₂ to one H on metal and a hydroxyl", "saddles_on_the_way": 1, "H_moves_Å": [1.39, 0.39], "film's_change": {"furthest_move": "Ga by 0.85 Å", "move_over_0.5_Å": "1 Ga and 1 O", "bonds_broken": "1 Ga–O", "bonds_made": "1 Ga–O"}, "saddle": {"its_unstable_mode_moves_most": "H", "hydrogen": [{"nearest_O_Å": 1.214, "next_O_Å": 2.51, "between_those_O_Å": 2.81, "nearest_O's_metals": "Ga at 1.91 Å (4 O), Ga at 2.05 Å (5 O), Ga at 2.11 Å (6 O)", "other_H_Å": 1.042, "Bader_charge_e": 0.46}, {"nearest_O_Å": 2.243, "its_metals": "Ga at 1.83 Å (5 O)", "other_H_Å": 1.042, "Bader_charge_e": -0.45}], "atoms_within_3.5_Å_of_the_moving_H_xyz": "H 0.00 0.00 0.00; H -0.29 0.89 -0.46; O 0.24 -0.92 0.75; Ga -1.21 1.85 0.79; Ga 0.97 0.01 2.25; O -2.29 0.28 0.98; O 0.33 1.65 1.94; Ga -1.58 -1.38 1.70; O -1.97 -0.78 -1.96; Ga 0.87 -2.87 0.83; O 0.17 -3.12 -0.88; O 0.78 -0.83 -3.14; O 3.33 -0.09 0.29; Ga -3.01 0.68 -1.43; O -0.29 -0.82 3.30; Ga -1.65 -2.74 -1.32", "imaginary_wavenumber_cm⁻¹": 941}, "end": {"hydrogen_is": "one H on metal and a hydroxyl", "hydrogen": [{"nearest_O_Å": 0.975, "next_O_Å": 2.77, "between_those_O_Å": 2.79, "nearest_O's_metals": "Ga at 1.94 Å (4 O), Ga at 2.05 Å (5 O), Ga at 2.23 Å (6 O)", "other_H_Å": 1.834, "Bader_charge_e": 0.6}, {"nearest_O_Å": 2.693, "its_metals": "Ga at 1.59 Å (4 O)", "other_H_Å": 1.834, "Bader_charge_e": -0.45}]}, "end_over_the_start_eV": {"r²SCAN": 0.43, "HSE06": 0.39, "DD-PBE0": 0.39, "HISS": 0.36, "HSE06, relaxed": 0.39}, "barrier_eV": {"r²SCAN": 0.74, "HSE06": 0.79, "DD-PBE0": 0.84, "HISS": 0.95, "HSE06, relaxed": 0.79}, "barrier's_range_across_methods": {"eV": 0.21, "percent_of_their_mean": 25}, "zero-point_change_eV": -0.05, "rates": {"100 °C": {"prefactor_THz": 35.0, "log10_of_the_rate_per_second": {"r²SCAN": 3.5, "HSE06": 2.9, "DD-PBE0": 2.1, "HISS": 0.7, "HSE06, relaxed": 2.8}, "range_in_decades": 2.8, "H's_rate_over_D's": 3.0}, "250 °C": {"prefactor_THz": 14.0, "log10_of_the_rate_per_second": {"r²SCAN": 6.0, "HSE06": 5.5, "DD-PBE0": 5.0, "HISS": 4.0, "HSE06, relaxed": 5.5}, "range_in_decades": 2.0, "H's_rate_over_D's": 2.4}, "400 °C": {"prefactor_THz": 8.1, "log10_of_the_rate_per_second": {"r²SCAN": 7.3, "HSE06": 7.0, "DD-PBE0": 6.6, "HISS": 5.8, "HSE06, relaxed": 7.0}, "range_in_decades": 1.5, "H's_rate_over_D's": 2.2}}}, {"hop": "H₂ moves to another place", "saddles_on_the_way": 2, "H_moves_Å": [4.43, 5.09], "film's_change": {"furthest_move": "O by 0.95 Å", "move_over_0.5_Å": "1 O and 1 Ga", "bonds_broken": "1 Ga–O"}, "saddle": {"its_unstable_mode_moves_most": "H", "hydrogen": [{"nearest_O_Å": 2.176, "other_H_Å": 0.747, "Bader_charge_e": 0.08}, {"nearest_O_Å": 2.259, "its_metals": "Ga at 2.15 Å (4 O)", "other_H_Å": 0.747, "Bader_charge_e": -0.1}], "atoms_within_3.5_Å_of_the_moving_H_xyz": "H 0.00 0.00 0.00; H -0.40 -0.24 -0.58; O -0.53 -1.56 1.42; O 0.78 1.73 -1.14; Ga -0.97 1.99 -0.42; Ga 1.10 0.13 -2.07; O -2.31 0.76 0.11; O -0.19 1.21 2.12; Ga 0.47 -2.42 0.15; Ga -2.18 -1.05 0.75; O 0.98 -1.72 -1.58; Ga 0.58 -0.47 2.84; O 2.30 -0.29 1.84; O 2.91 -0.04 -1.93", "imaginary_wavenumber_cm⁻¹": 305}, "end": {"hydrogen_is": "H₂", "hydrogen": [{"nearest_O_Å": 2.288, "other_H_Å": 0.741, "Bader_charge_e": -0.02}, {"nearest_O_Å": 2.308, "other_H_Å": 0.741, "Bader_charge_e": 0.0}]}, "end_over_the_start_eV": {"r²SCAN": 0.35, "HSE06": 0.31, "DD-PBE0": 0.28, "HISS": 0.21, "HSE06, relaxed": 0.31}, "barrier_eV": {"r²SCAN": 1.34, "HSE06": 1.31, "DD-PBE0": 1.31, "HISS": 1.33, "HSE06, relaxed": 1.31}, "barrier's_range_across_methods": {"eV": 0.04, "percent_of_their_mean": 3}, "zero-point_change_eV": 0.05, "rates": {"100 °C": {"prefactor_THz": 0.78, "log10_of_the_rate_per_second": {"r²SCAN": -6.2, "HSE06": -5.8, "DD-PBE0": -5.9, "HISS": -6.1, "HSE06, relaxed": -5.8}, "range_in_decades": 0.5, "H's_rate_over_D's": 0.9}, "250 °C": {"prefactor_THz": 1.1, "log10_of_the_rate_per_second": {"r²SCAN": -0.9, "HSE06": -0.6, "DD-PBE0": -0.6, "HISS": -0.8, "HSE06, relaxed": -0.6}, "range_in_decades": 0.3, "H's_rate_over_D's": 1.1}, "400 °C": {"prefactor_THz": 1.3, "log10_of_the_rate_per_second": {"r²SCAN": 2.1, "HSE06": 2.3, "DD-PBE0": 2.3, "HISS": 2.2, "HSE06, relaxed": 2.3}, "range_in_decades": 0.3, "H's_rate_over_D's": 1.2}}}]}], "note_on_the_runs": "A run of rough relaxations has up to four, with the time of all and the steps of the longest.", "run_times": ["rough r²SCAN relaxations of a search, in our DFT code, 9 runs (182 atoms): 87 to 580 s each on 8 vCPUs (AMD EPYC).", "rough r²SCAN bands, with their saddles and descents, in our DFT code, 35 runs (182 atoms): 118 to 3,281 s each on 8 vCPUs (AMD EPYC).", "r²SCAN saddle search and single point, in our DFT code, 3 runs (182 atoms): 317 to 333 s each on 8 vCPUs (AMD EPYC).", "single points in HSE06, DD-PBE0, HISS, with the search for lower states, in our DFT code, 6 runs (182 atoms): 36 to 55 s each on one H200.", "HSE06 saddle search and single point, in our DFT code, 3 runs (182 atoms): 23 to 24 s each on one H200.", "r²SCAN relaxation and single point, in our DFT code, 3 runs (182 atoms): 223 to 309 s each on 8 vCPUs (AMD EPYC).", "HSE06 relaxation and single point, in our DFT code, 3 runs (182 atoms): 19 to 27 s each on one H200.", "the whole cell's rough r²SCAN force constants, by finite differences, in our DFT code, 4 runs (182 atoms): 169 to 200 s each on one H200."]}